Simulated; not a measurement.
{"formula": "Ba5Sb2O9(O2)", "space_group": "C2/c", "property": "band gap", "method": {"name": "HSE06, without phonons or spin–orbit coupling, but for the values that name the coupling", "program": "dft", "known_error": "In our tests on crystals other than halides to which it gave 4 to 6 eV, HSE06 missed 14 measured band gaps by 0.4 eV on average, nearly always too narrow, and 28 edges of absorption by as much, either way."}, "notes": ["The change that spin–orbit coupling makes to the gap is from HSE06 made self-consistent with it."], "values": {"band_gap_eV": 4.6, "gap_type": "direct", "valence_top_at": "Γ", "conduction_bottom_at": "Γ", "least_direct_gap_eV": 4.6, "band_gap_with_spin_orbit_eV": 4.6, "least_direct_gap_with_spin_orbit_eV": 4.6}, "structure": {"cell": {"a": 6.087, "b": 10.504, "c": 18.36, "beta": 91.73}, "sites": [["Ba", "4e", 0, 0.1629, 0.25], ["Ba", "8f", -0.0004, 0.4998, 0.3645], ["Ba", "8f", 0.0083, 0.1641, 0.4775], ["Sb", "8f", 0.01, 0.1677, 0.6715], ["O", "4e", 0, 0.6871, 0.25], ["O", "8f", 0.0221, 0.0061, 0.6221], ["O", "8f", 0.1053, 0.4635, 0.5003], ["O", "8f", 0.2136, 0.2452, 0.891], ["O", "8f", 0.2158, 0.0984, 0.7559], ["O", "8f", 0.242, 0.2542, 0.3741]], "relaxed_in": "r²SCAN", "starting_structure": "a guess, made by putting other elements into another crystal's structure, and relaxing or resizing it with learned potentials"}, "ground_state": {"method": "r²SCAN", "program": "dft", "energy_above_hull_meV_per_atom": 0, "band_gap_eV": 3.56, "band_gap_with_spin_orbit_eV": 3.57, "magnetic_order": "none"}, "run_times": {"this_property": ["HSE06 single point with band energies (36 atoms, 9 k-points, bands at 5 k-points): 29 s on 16 vCPUs (AMD EPYC).", "HSE06 single point (36 atoms, 9 k-points): 19 s on 16 vCPUs (AMD EPYC).", "HSE06+SOC single point (36 atoms, 9 k-points): 76 s on 32 vCPUs (AMD EPYC).", "Together these used 53 vCPU-minutes."]}}